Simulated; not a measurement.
{"series": "Wet etching by H₂O₂ with NH₃, as an oxidant, with 3 further water molecules: Si–Si bonds of a centre with H in cages cut from silicon", "what_changes": "the site", "about": "These values are gathered from the members' own records, and the series may have further members that aren't given here. A pair of members is compared in the methods that have both. The methods disagree on it if two put it in opposite orders, each by more than any stated margin, and it's otherwise too close to tell if one is within that margin. Signs are counted likewise. A percentage is null where the mean size is within the margin. Agreement between methods doesn't show that they're right.", "quantities": [{"quantity": "the free-energy barrier at 25 °C, in kJ/mol, as the largest rise from the separate reactants, their complex or an intermediate", "methods_and_checks": ["Each cluster is a free molecule, whose name gives the bond that breaks after a dash, or as atoms 1 and 2 of its SMILES, and one step's rate isn't a film's etch rate. The functionals' values are def2-TZVPD single points by PySCF 2.15.1, in SMD water unless another continuum is named, on B3LYP-D4's structures, which a learned potential proposed, and with B3LYP-D4's vibrations. Any CCSD(T) is Psi4 1.11's DLPNO, with MP2's correction to the basis limit and ωB97M-V's solvation. The separate reactants are the cluster alone, and the etchant with its waters, each at 1 mol/L but for water, which is pure. Every method's barrier is along the path whose top is the lowest found by ωB97M-V, though it may start from a minimum beside that path, and every method's highest free energy is on that same path, which needn't be the lowest by the other methods. These calculations missed their check against measurements. ωB97M-V's barriers are 13 kJ/mol (17%) off on average for molecules in water, and order 49 of 53 clearly different pairs rightly, but its differences are about as far off as the measured ones are large. Against films' etch rates it's 27 kJ/mol (30%) off for Si, Ge and their compounds, and 44 (54%) too low for metals' oxides. It orders only 24 of 35 clear pairs of films rightly, and wrongly makes nitride faster than silica in dilute HF, and Ge slower than Si in H₂O₂.", "In our oxidations by peroxides, ωB97M-V is on average 14 kJ/mol (about 12% of the barrier) above CCSD(T) at 100 highest saddles whose O–O is over 1.7 Å, by up to 49, but on average level with it at 292 shorter ones. So a barrier with a long O–O is probably too high, and its choice between two mechanisms with unlike O–O lengths is unreliable.", "The products' complex is the lowest oxidised form that was found, which may lie further steps beyond the last saddle.", "The etchant's parts start together, and the cost of bringing them together from a dilute bath is left out."], "members": [{"member": "SiH–Si at a corner of a ten-atom cage cut from silicon and capped with H, as on a (111) face", "note": "Oxidation in several steps. Its zero leaves out the coming together of NH₃ and H₂O₂ from a dilute bath, whose free energy is +3 kJ/mol by ωB97M-V at 1 mol/L, from three waters round each.", "ωB97M-V": 74.8, "PBE0-D3(BJ)": 67.9, "r²SCAN-D4": 57.2, "LC-ωPBE-D3(BJ)": 95.8, "ωB97M-V in C-PCM": 80.5}, {"member": "SiH₂–Si on an edge of a ten-atom cage cut from silicon and capped with H, as on a (100) face", "note": "Oxidation in several steps. Its zero leaves out the coming together of NH₃ and H₂O₂ from a dilute bath, whose free energy is +3 kJ/mol by ωB97M-V at 1 mol/L, from three waters round each.", "PBE0-D3(BJ)": 75.9, "r²SCAN-D4": 53.9, "LC-ωPBE-D3(BJ)": 109.8, "ωB97M-V in C-PCM": 89.5}]}, {"quantity": "the path's highest free energy above the separate reactants at 25 °C, in kJ/mol", "methods_and_checks": ["Each cluster is a free molecule, whose name gives the bond that breaks after a dash, or as atoms 1 and 2 of its SMILES, and one step's rate isn't a film's etch rate. The functionals' values are def2-TZVPD single points by PySCF 2.15.1, in SMD water unless another continuum is named, on B3LYP-D4's structures, which a learned potential proposed, and with B3LYP-D4's vibrations. Any CCSD(T) is Psi4 1.11's DLPNO, with MP2's correction to the basis limit and ωB97M-V's solvation. The separate reactants are the cluster alone, and the etchant with its waters, each at 1 mol/L but for water, which is pure. Every method's barrier is along the path whose top is the lowest found by ωB97M-V, though it may start from a minimum beside that path, and every method's highest free energy is on that same path, which needn't be the lowest by the other methods. These calculations missed their check against measurements. ωB97M-V's barriers are 13 kJ/mol (17%) off on average for molecules in water, and order 49 of 53 clearly different pairs rightly, but its differences are about as far off as the measured ones are large. Against films' etch rates it's 27 kJ/mol (30%) off for Si, Ge and their compounds, and 44 (54%) too low for metals' oxides. It orders only 24 of 35 clear pairs of films rightly, and wrongly makes nitride faster than silica in dilute HF, and Ge slower than Si in H₂O₂.", "In our oxidations by peroxides, ωB97M-V is on average 14 kJ/mol (about 12% of the barrier) above CCSD(T) at 100 highest saddles whose O–O is over 1.7 Å, by up to 49, but on average level with it at 292 shorter ones. So a barrier with a long O–O is probably too high, and its choice between two mechanisms with unlike O–O lengths is unreliable.", "The products' complex is the lowest oxidised form that was found, which may lie further steps beyond the last saddle.", "The etchant's parts start together, and the cost of bringing them together from a dilute bath is left out."], "members": [{"member": "SiH–Si at a corner of a ten-atom cage cut from silicon and capped with H, as on a (111) face", "ωB97M-V": 74.8, "PBE0-D3(BJ)": 67.9, "r²SCAN-D4": 57.2, "LC-ωPBE-D3(BJ)": 95.8, "ωB97M-V in C-PCM": 80.5}, {"member": "SiH₂–Si on an edge of a ten-atom cage cut from silicon and capped with H, as on a (100) face", "PBE0-D3(BJ)": 75.9, "r²SCAN-D4": 53.9, "LC-ωPBE-D3(BJ)": 109.8, "ωB97M-V in C-PCM": 89.5}]}]}